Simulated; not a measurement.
{"material": "P-6m2 MoP(10-10) on F-43m InAs(110)", "family": "metals on semiconductors and insulators", "design": {"substrate": "InAs", "film": "MoP", "fit": 1}, "method": "One abrupt interface between two stoichiometric slabs in vacuum, at 0 K, with the film strained to the substrate. Indices are on the axes of each space group's standard setting. Each crystal was relaxed beforehand in r²SCAN+rVV10 in VASP. The learned potential PET-MAD ranked its faces and endings, and with D3 chose the arrangement, and but for magnetic metals and some other magnets set the film's thinning and inner displacements and each slab's far face, which DFT holds as they are. r²SCAN+rVV10 in our DFT code (PAW, 480 eV, dipole correction) relaxed up to 6 Å on each side of the interface, and the same atoms of each slab alone, for up to three pairs of endings. The values are those of the pair with the highest work of separation less the cost of its two cuts, which is the potential's less what the bare slabs gain in DFT. Band edges are those of the unstrained bulk crystals in HSE06, plus any spin–orbit shift from r²SCAN in VASP, lined up by the atoms' potentials in each slab's middle, and followed to the interface along any field there.", "check_against_measurements": {"summary": "The barriers were compared with published measurements on 249 pairs, whatever face was measured and with a pair's two barriers related by its measured gap, and were 0.45 eV off for electrons and 0.53 for holes (root mean square), with the largest misses on wide gaps. Their differences between two substrates under one metal beat predicting none, though for electrons only narrowly without the gaps of over 5 eV, but those between two metals on one substrate didn't: they were 0.44 eV off against 0.38, though 70% of those measured at 0.2 eV or more had the right sign. The works were compared with those of 62 pairs, mostly from liquid drops on ceramics or glass and then raised by 28% (the median by which the solid metals' calculated surface energies exceed their liquids' measured surface tensions), and were 0.76 J/m² too high on average, most of all on nitrides, SiC and diamond, and their differences were worse than predicting none (1.04 against 0.54 J/m²). The dipole is unchecked. Where two metals' barriers were calculated to differ by 0.65 eV or more, the measured difference was typically a third of that, so a ranking of metals is the calculation's, and may not hold in real contacts. The 25 electron barriers that were calculated at 0.6 eV or less, with 1.5 eV or more for holes, were 0.5 eV too low on average. About a fifth of the library was added after this comparison: most of its magnets, ordered alloys and semimetals, every crystal of over 24 atoms, and those with Pr, Nd or a noble gas. Eleven electron barriers with those metals, seven of them Cr's, were then 0.77 eV off, or 0.43 without Cr on BN, which was 2.2 eV too low. Three more were stopped unfinished.", "properties": {"electron barrier": {"bar": "missed, with an error in a change of substrate of 0.63 eV, against a bar of 0.40 and 1.31 for predicting no change", "least_change_taken_as_resolved": "0.65 eV"}, "hole barrier": {"bar": "missed, with an error in a change of substrate of 0.80 eV, against a bar of 0.40 and 1.71 for predicting no change", "least_change_taken_as_resolved": "0.8 eV"}}, "failed": {"a barrier's change between two metals on one substrate": "an error of 0.44 eV, against a bar of 0.40 and 0.38 for predicting no change", "work of separation": "an error in a change of 1.04 J/m², against a bar of 0.45 and 0.54 for predicting no change"}}, "known_limit": "Against measurements of liquid metals on crystals with a gap, this method's works of separation did worse than predicting no change. They are those of ideal, clean faces, and can be many times the measured ones, above all on diamond, SiC and nitrides. Our DFT code often warns that a k-mesh, which is shifted off Γ, lacks the crystal's symmetry. For 107 bulk crystals with that warning, the HSE06 gaps were within 0.1 eV of VASP's. Its effect on the slabs is untested.", "warnings": ["Nothing tests how far the two crystals would react in time, or whether this interface could be grown. Other faces, endings or oxygen contents can give very different values."], "caution": "Some of these results are doubtful; see the notes after them.", "substrate": {"formula": "InAs", "space_group": "F-43m", "lattice_lengths_A": [6.088, 6.088, 6.088], "face": "(110)", "cells_in_the_ending": 1, "outer_planes_before_relaxing": "InAs, InAs at 2.2 Å", "on_the_relaxed_bare_face": "each element's outermost atom lies at a depth of 0.0 Å for As and 0.7 Å for In", "hse06_gap_eV": 0.29, "r2scan_rvv10_gap_without_spin_orbit_coupling_eV": 0.12, "spin_orbit_coupling_included": true, "bare_ionisation_energy_eV": 5.13, "bare_electron_affinity_eV": 4.83}, "film": {"formula": "MoP", "space_group": "P-6m2", "lattice_lengths_A": [3.229, 3.229, 3.18], "face": "(10-10)", "cells_in_the_ending": 1, "outer_planes_before_relaxing": "P, Mo at 0.9 Å, P at 2.8 Å", "on_the_relaxed_bare_face": "each element's outermost atom lies at a depth of 0.0 Å for P and 1.1 Å for Mo", "note": "The lattice lengths are the unstrained crystal's, and the bare levels the strained film's.", "bare_work_function_eV": 5.38}, "fit": "8 cells of MoP(10-10) on 3 of InAs(110), with [0001] along [001], in 78.6 Å² and 146 atoms; the film is strained by +0.0% and −4.3% in the plane and +2.0% along its normal", "values": {"electron_barrier_eV": -0.38, "hole_barrier_eV": 0.67, "work_of_separation_J_per_m2": 0.78, "shortest_distance_across_A": 2.36, "interface_dipole_eV": 0.92}, "standard_errors": {"electron_barrier_eV": 0.38, "hole_barrier_eV": 0.38, "interface_dipole_eV": 0.38}, "definitions": {"electron_barrier_eV": "The substrate's conduction edge less the Fermi level.", "hole_barrier_eV": "The Fermi level less the substrate's valence edge.", "work_of_separation_J_per_m2": "The energy to part the interface into two relaxed slabs, with the film still strained.", "shortest_distance_across_A": "The shortest distance between an atom of the substrate and one of the film.", "interface_dipole_eV": "How far joining raises the film's levels against the substrate's, from where a common vacuum level puts them.", "standard_errors": "Rough allowances for tied endings, a field in a slab, charge in r²SCAN's bands or a semimetal's gap on the k-mesh. They aren't statistical, and leave out the method's own error."}, "search": ["the learned potential PET-MAD, with D3's dispersion, relaxed 32 placings, and has a work of separation of 1.26 J/m² for this one", "InAs ends, before relaxing and in one cell of its face, in InAs, InAs at 2.2 Å", "MoP ends, before relaxing and in one cell of its face, in P, Mo at 0.9 Å, P at 2.8 Å"], "other_endings": [], "bonding": "shortest distance across 2.36 Å (P–As, the film's atom first); contacts within 1.17 times their covalent radii and 0.7 Å of both atoms' shortest: P–As 3.8 per nm² at 2.36–2.43 Å, P–In 5.1 per nm² at 2.62–2.80 Å", "structure": {"cell_A": [[0.0, 6.088, 0.0], [-12.914, 0.0, 0.0], [0.0, 0.0, 50.4]], "symbols": "In As In As In As In As In As In As In As In As In As In As In As In As In As In As In As In As In As In As In As In As In As In As In As In As In As In As In As In As In As In As In As In As In As Mo P Mo P Mo P Mo P Mo P Mo P Mo P Mo P Mo P Mo P Mo P Mo P Mo P Mo P Mo P Mo P Mo P Mo P Mo P Mo P Mo P Mo P Mo P Mo P Mo P Mo P Mo P Mo P Mo P Mo P Mo P Mo P Mo P Mo P Mo P Mo P Mo P Mo P Mo P Mo P", "substrate_atoms": 66, "positions_from_the_learned_potential_A": [[-8.61, 0.43, 7.83], [-6.45, 1.72, 7.1], [-6.45, 3.03, 9.41], [-8.6, 4.55, 9.53], [-8.61, 0.02, 11.68], [-6.45, 1.55, 11.62], [-6.46, 3.04, 13.8], [-8.61, 4.57, 13.8], [-4.3, 6.09, 15.95], [-6.46, 1.52, 15.95], [-6.46, 3.04, 18.11], [-4.3, 4.57, 18.11], [-8.61, 0.0, 20.26], [-6.46, 1.52, 20.26], [-6.46, 3.04, 22.41], [-8.61, 4.57, 22.41], [-8.62, 6.07, 24.56], [-6.5, 1.54, 24.6], [-6.47, 3.13, 26.71], [-8.62, 4.64, 26.8], [-8.61, 0.23, 28.89], [-6.19, 1.48, 28.75], [-4.3, 0.43, 7.83], [-2.15, 1.72, 7.1], [-2.14, 3.03, 9.41], [-4.3, 4.55, 9.53], [-4.3, 0.02, 11.68], [-2.15, 1.55, 11.62], [-2.15, 3.04, 13.8], [-4.3, 4.57, 13.8], [-0.0, 6.09, 15.95], [-2.15, 1.52, 15.95], [-2.15, 3.04, 18.11], [-0.0, 4.57, 18.11], [-4.3, 0.0, 20.26], [-2.15, 1.52, 20.26], [-2.15, 3.04, 22.41], [-4.3, 4.57, 22.41], [-4.34, 0.04, 24.51], [-2.16, 1.47, 24.52], [-2.16, 2.96, 26.65], [-4.26, 4.49, 26.58], [-4.26, 5.8, 28.79], [-2.16, 1.36, 28.74], [-12.91, 0.43, 7.83], [-10.76, 1.72, 7.1], [-10.75, 3.03, 9.41], [-12.91, 4.55, 9.53], [-12.91, 0.02, 11.68], [-10.76, 1.55, 11.62], [-10.76, 3.04, 13.8], [0.0, 4.57, 13.8], [-8.61, 6.09, 15.95], [-10.76, 1.52, 15.95], [-10.76, 3.04, 18.11], [-8.61, 4.57, 18.11], [0.0, 0.0, 20.26], [-10.76, 1.52, 20.26], [-10.76, 3.04, 22.41], [0.0, 4.57, 22.41], [-12.89, 0.04, 24.51], [-10.73, 1.54, 24.6], [-10.77, 3.13, 26.7], [-0.07, 4.49, 26.58], [-0.05, 5.8, 28.78], [-11.03, 1.49, 28.75], [-3.78, 3.37, 43.3], [-5.4, 4.89, 42.54], [-5.39, 3.36, 40.62], [-7.01, 4.88, 39.66], [-3.78, 3.36, 37.78], [-5.39, 4.88, 36.82], [-5.39, 3.36, 34.94], [-7.0, 4.88, 34.02], [-7.02, 3.38, 32.17], [-5.41, 4.87, 31.03], [-0.55, 3.37, 43.3], [-2.17, 4.89, 42.54], [-2.17, 3.36, 40.62], [-3.78, 4.88, 39.66], [-0.55, 3.36, 37.78], [-2.16, 4.88, 36.82], [-2.17, 3.36, 34.93], [-3.78, 4.88, 33.95], [-3.8, 3.34, 32.08], [-2.17, 4.84, 30.99], [-10.24, 3.37, 43.3], [-11.85, 4.89, 42.54], [-11.85, 3.36, 40.62], [-0.55, 4.88, 39.66], [-10.24, 3.36, 37.78], [-11.85, 4.88, 36.82], [-11.86, 3.36, 34.94], [-0.56, 4.88, 33.95], [-0.53, 3.34, 32.08], [-11.85, 4.87, 31.02], [-7.01, 3.37, 43.3], [-8.62, 4.89, 42.54], [-8.62, 3.36, 40.62], [-10.24, 4.88, 39.66], [-7.01, 3.36, 37.78], [-8.62, 4.88, 36.82], [-8.63, 3.36, 34.96], [-10.25, 4.88, 34.02], [-10.23, 3.38, 32.17], [-8.63, 4.9, 31.09], [-3.78, 0.32, 43.3], [-5.4, 1.84, 42.54], [-5.39, 0.32, 40.62], [-7.01, 1.84, 39.66], [-3.78, 0.32, 37.78], [-5.39, 1.84, 36.82], [-5.39, 0.32, 34.94], [-7.01, 1.84, 34.01], [-7.0, 0.31, 32.19], [-5.49, 1.86, 31.04], [-0.55, 0.32, 43.3], [-2.17, 1.84, 42.54], [-2.17, 0.32, 40.62], [-3.78, 1.84, 39.66], [-0.55, 0.32, 37.78], [-2.16, 1.84, 36.82], [-2.17, 0.31, 34.92], [-3.78, 1.84, 33.95], [-3.79, 0.3, 32.1], [-2.17, 1.84, 31.03], [-10.24, 0.32, 43.3], [-11.85, 1.84, 42.54], [-11.85, 0.32, 40.62], [-0.55, 1.84, 39.66], [-10.24, 0.32, 37.78], [-11.85, 1.84, 36.82], [-11.86, 0.32, 34.94], [-0.56, 1.84, 33.95], [-0.54, 0.31, 32.1], [-11.77, 1.86, 31.04], [-7.01, 0.32, 43.3], [-8.62, 1.84, 42.54], [-8.62, 0.32, 40.62], [-10.24, 1.84, 39.66], [-7.01, 0.32, 37.78], [-8.62, 1.84, 36.82], [-8.62, 0.32, 34.96], [-10.24, 1.84, 34.01], [-10.25, 0.31, 32.2], [-8.63, 1.86, 31.21]], "relaxed_positions_A": [[-8.61, 0.43, 7.83], [-6.45, 1.72, 7.1], [-6.45, 3.03, 9.41], [-8.6, 4.55, 9.53], [-8.61, 0.02, 11.68], [-6.45, 1.55, 11.62], [-6.46, 3.04, 13.8], [-8.61, 4.57, 13.8], [-4.3, 6.09, 15.95], [-6.46, 1.52, 15.95], [-6.46, 3.04, 18.11], [-4.3, 4.57, 18.11], [-8.61, 0.0, 20.26], [-6.46, 1.52, 20.26], [-6.46, 3.04, 22.41], [-8.61, 4.57, 22.41], [-8.61, 6.05, 24.59], [-6.5, 1.54, 24.59], [-6.46, 3.12, 26.73], [-8.62, 4.64, 26.83], [-8.62, 0.26, 28.96], [-6.19, 1.46, 28.77], [-4.3, 0.43, 7.83], [-2.15, 1.72, 7.1], [-2.14, 3.03, 9.41], [-4.3, 4.55, 9.53], [-4.3, 0.02, 11.68], [-2.15, 1.55, 11.62], [-2.15, 3.04, 13.8], [-4.3, 4.57, 13.8], [0.0, 6.09, 15.95], [-2.15, 1.52, 15.95], [-2.15, 3.04, 18.11], [0.0, 4.57, 18.11], [-4.3, 0.0, 20.26], [-2.15, 1.52, 20.26], [-2.15, 3.04, 22.41], [-4.3, 4.57, 22.41], [-4.34, 0.05, 24.51], [-2.16, 1.48, 24.51], [-2.16, 2.99, 26.64], [-4.27, 4.51, 26.57], [-4.21, 5.77, 28.83], [-2.16, 1.39, 28.73], [-12.91, 0.43, 7.83], [-10.76, 1.72, 7.1], [-10.75, 3.03, 9.41], [-12.91, 4.55, 9.53], [-12.91, 0.02, 11.68], [-10.76, 1.55, 11.62], [-10.76, 3.04, 13.8], [0.0, 4.57, 13.8], [-8.61, 6.09, 15.95], [-10.76, 1.52, 15.95], [-10.76, 3.04, 18.11], [-8.61, 4.57, 18.11], [0.0, 0.0, 20.26], [-10.76, 1.52, 20.26], [-10.76, 3.04, 22.41], [0.0, 4.57, 22.41], [-12.89, 0.05, 24.51], [-10.73, 1.54, 24.59], [-10.77, 3.12, 26.72], [-0.05, 4.51, 26.57], [-0.1, 5.77, 28.82], [-11.05, 1.47, 28.77], [-3.79, 3.37, 43.38], [-5.4, 4.89, 42.61], [-5.4, 3.36, 40.7], [-7.01, 4.88, 39.74], [-3.78, 3.36, 37.85], [-5.4, 4.88, 36.89], [-5.38, 3.36, 35.0], [-7.0, 4.89, 34.06], [-6.99, 3.39, 32.2], [-5.36, 4.86, 31.01], [-0.56, 3.37, 43.38], [-2.17, 4.89, 42.61], [-2.17, 3.36, 40.7], [-3.78, 4.88, 39.74], [-0.56, 3.36, 37.85], [-2.17, 4.88, 36.89], [-2.17, 3.35, 35.0], [-3.77, 4.88, 34.02], [-3.8, 3.35, 32.13], [-2.17, 4.82, 30.94], [-10.24, 3.37, 43.38], [-11.86, 4.89, 42.61], [-11.85, 3.36, 40.7], [-0.55, 4.88, 39.74], [-10.24, 3.36, 37.85], [-11.85, 4.88, 36.89], [-11.87, 3.36, 35.0], [-0.57, 4.88, 34.02], [-0.54, 3.35, 32.13], [-11.89, 4.87, 31.01], [-7.01, 3.37, 43.38], [-8.63, 4.89, 42.61], [-8.63, 3.36, 40.7], [-10.24, 4.88, 39.74], [-7.01, 3.36, 37.85], [-8.63, 4.88, 36.89], [-8.63, 3.36, 35.01], [-10.25, 4.89, 34.06], [-10.26, 3.39, 32.2], [-8.63, 4.89, 31.13], [-3.79, 0.32, 43.38], [-5.4, 1.84, 42.61], [-5.4, 0.32, 40.7], [-7.01, 1.84, 39.74], [-3.78, 0.32, 37.85], [-5.4, 1.84, 36.89], [-5.38, 0.32, 35.0], [-7.01, 1.84, 34.06], [-6.97, 0.32, 32.21], [-5.46, 1.86, 31.05], [-0.56, 0.32, 43.38], [-2.17, 1.84, 42.61], [-2.17, 0.32, 40.7], [-3.78, 1.84, 39.74], [-0.56, 0.32, 37.85], [-2.17, 1.84, 36.89], [-2.17, 0.31, 35.0], [-3.78, 1.83, 34.0], [-3.78, 0.31, 32.14], [-2.17, 1.85, 31.04], [-10.24, 0.32, 43.38], [-11.86, 1.84, 42.61], [-11.85, 0.32, 40.7], [-0.55, 1.84, 39.74], [-10.24, 0.32, 37.85], [-11.85, 1.84, 36.89], [-11.87, 0.32, 35.0], [-0.56, 1.83, 34.0], [-0.56, 0.31, 32.14], [-11.79, 1.86, 31.05], [-7.01, 0.32, 43.38], [-8.63, 1.84, 42.61], [-8.63, 0.32, 40.7], [-10.24, 1.84, 39.74], [-7.01, 0.32, 37.85], [-8.63, 1.84, 36.89], [-8.63, 0.32, 35.02], [-10.24, 1.84, 34.07], [-10.28, 0.32, 32.22], [-8.63, 1.87, 31.25]], "largest_force_eV_per_A": 0.051}, "notes_on_the_results": {"warnings": ["r²SCAN all but closes InAs's gap, so its edges are less sure.", "The Fermi level has reached r²SCAN's own conduction band, whose carriers hold it back, so the barriers are less sure. The edges are read just behind the relaxed atoms.", "A negative barrier's size isn't reliable, since the edges were corrected after the charge had settled, and the k-mesh misses the band's extremum. It means that there is little or no barrier, and that the other is about the gap."]}, "run_times": ["structure search with the learned potential PET-MAD and D3 (146 atoms): 176 s on 16 vCPUs (AMD EPYC).", "r²SCAN+rVV10 potentials and edges of a bulk crystal in our DFT code (2 atoms): 4 s on 16 vCPUs (AMD EPYC).", "HSE06 band edges of a bulk crystal in our DFT code (2 atoms): 6 s on 16 vCPUs (AMD EPYC).", "r²SCAN+rVV10 relaxation of a slab in our DFT code, 3 runs (66 to 146 atoms): 103 to 611 s each on 16 vCPUs (AMD EPYC).", "r²SCAN+rVV10 single point of a slab in our DFT code (146 atoms): 226 s on 60 vCPUs (AMD EPYC).", "r²SCAN+rVV10 single point of a slab in our DFT code, 2 runs (66 to 80 atoms): 122 to 151 s each on 16 vCPUs (AMD EPYC)."]}